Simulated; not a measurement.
{"property": "nucleation of a metal on a surface: a small cluster", "metal": "Rh", "atoms": 2, "substrate": "Si(100)-(2×1), with one H on each dimer atom", "series": ["Rh clusters on Si(100)-(2×1), with one H on each dimer atom, by the number of atoms", "Clusters of 2 atoms on Si(100)-(2×1), with one H on each dimer atom, by the metal", "Clusters of 2 Rh atoms, by the substrate"], "slab": "The slab was cut from the bulk crystal, with 7 atomic layers and an H-capped back. The lowest 2 layers and their H are held. Its cell has 80 atoms. This is the flat monohydride, whereas a wafer that was last cleaned in HF is rougher and richer in H.", "method": "Plane-wave PAW DFT, with a dipole correction, a 2×2 k-mesh shifted off Γ and 0.03 eV of Gaussian smearing, from which the energies are extrapolated to none. r²SCAN+rVV10 (cutoff 510 eV) chose the structures. PBEsol (510 eV) and rev-vdW-DF2 (510 eV) relaxed those again wherever they give a value, with no wider search. All are on r²SCAN+rVV10's lattice. HSE06+D3(BJ) (510 eV) gives single points on r²SCAN+rVV10's structures. In the DFT code each final energy had a search for lower electronic states with collinear spins, which doesn't try every magnetic order. There is no spin–orbit, zero-point or thermal term, and no vibrations were calculated. The free atom is in each method's lowest state, which needn't be the real atom's.", "search": "The learned potentials PET-MAD-S v1.6.0 and PET-OMat-S v1.0.0 (with D3) and a third one relaxed 430 random, grown and altered starts, and any that split or came within 4.3 Å of its periodic image was dropped. r²SCAN+rVV10 at 450 eV on a 1×1 k-mesh shifted off Γ began to relax 8 of their low structures, and went on with 1, of which 1 had the full settings. A potential also chose some of the relaxations' steps, but every structure here ends on DFT's own forces (at most 0.06 eV/Å, or 0.08 in the other relaxed methods). In rev-vdW-DF2 the lone adatom is a lower one, at another site or spin than the one that is printed, from a separate search for its diffusion in the same cell. The clusters had no such search, so that is left out of the agreement on the binding's sign.", "definitions": "On the learned potentials most of this metal's clusters break bonds of this surface, so flat and heaped ones aren't compared. The energies are of the lowest structure that was met by relaxing clusters onto the surface, and include any reaction, so the binding against free atoms is only a lower bound. A positive binding is a gain.", "known_errors": "This method missed our own marks against measurements. In r²SCAN+rVV10, dimers' binding on metals had a median error of 47% (0.09 eV; always guessing the measured median gives 34%), too strong in 6 of 14, with the right sign in 10 of 11 changes over 0.1 eV. Lone atoms' binding, nearly all on metals, had a median error of 26% (0.53 eV; always guessing the measured median gives 15%), too strong in 21 of 26, with the right sign in 48 of 62 changes over 0.1 eV. Whether the flat cluster of six is the lower gave the observed wetting in 50 of 59 pairs, and wrongly said 'wets' in 9 and 'does not wet' in 0, while guessing that metals alone are wetted gets 50. No nitride, silica or passivated face was among these. A search of twice the effort from another seed, on 5 random pairs of this sort, ended over 0.1 eV lower for 3 of 10 structures and as much higher for 1 (by at most 0.6 eV, or 4% of that one's binding against free atoms).", "doubts": ["Some of these results are doubtful; see the notes after them."], "energies_eV": {"binding per atom, against lone adatoms": {"r²SCAN+rVV10": 0.33, "PBEsol": 0.23, "rev-vdW-DF2": 0.29, "HSE06+D3(BJ)": 0.29}, "energy per atom over the bulk metal": {"r²SCAN+rVV10": 0.69, "PBEsol": 0.45, "rev-vdW-DF2": 0.74}, "binding per atom, against free atoms": {"r²SCAN+rVV10": 5.1, "PBEsol": 6.22, "rev-vdW-DF2": 5.37, "HSE06+D3(BJ)": 4.71}}, "agreement_on_the_sign": {"binding per atom, against lone adatoms": "all 3 methods agree"}, "structures_in_r²SCAN+rVV10": {"surface_cell_ang": [[10.87, 0.0], [0.0, 10.87]], "lowest": {"shape": "a line", "raised_atoms": 0, "distances_between_neighbours_ang": [3.18], "each_atom's_nearest_in_the_slab_ang": ["Si 2.24, Si 2.48, Si 2.48, Si 2.49, Si 2.52", "Si 2.24, Si 2.48, Si 2.49, Si 2.49, Si 2.52"], "heights_over_the_clean_slab's_highest_atom_but_H_ang": [-1.51, -1.51], "largest_move_of_a_slab_atom_but_H_ang": 0.62, "bader_charge_e": -1.67, "atoms'_Hirshfeld_moments_muB": [0.0, 0.0], "moment_of_the_cell_muB": 0.0, "highest_filled_and_lowest_empty_level_on_the_mesh_from_the_vacuum_eV": [-4.84, -4.27], "binding_within_the_cluster_lifted_off_and_frozen_eV": 1.15, "binding_of_that_frozen_cluster_to_the_slab_eV": 9.05, "distance_to_its_periodic_image_ang": 8.9, "atoms_from_its_middle_ang": ["Rh 1.13 1.13 0.00", "Rh -1.13 -1.13 0.00"], "nearest_slab_atoms_ang": ["Si 0.00 0.00 -1.57", "Si 1.32 -1.32 0.40", "Si -1.32 1.32 0.40", "Si -2.78 -2.78 -0.87", "Si 2.78 2.78 -0.87", "Si -1.49 -1.49 -2.47", "Si 1.49 1.49 -2.47", "Si 3.17 -0.46 1.60", "Si -3.17 0.46 1.60", "Si -0.46 3.17 1.60", "Si 0.46 -3.17 1.60", "Si -4.18 -1.29 0.36", "Si 4.18 1.29 0.36", "Si -1.29 -4.18 0.36", "Si 1.29 4.18 0.36"]}}, "states_in_HSE06+D3(BJ)": {"lowest": {"moment_of_the_cell_muB": 0.0, "highest_filled_and_lowest_empty_level_on_the_mesh_from_the_vacuum_eV": [-5.06, -4.07]}, "clean slab": {"band_edges_from_the_vacuum_on_a_2x2_mesh_through_Gamma_eV": [-5.43, -3.59]}}, "lone_adatom": {"binding_against_the_free_atom_eV": {"r²SCAN+rVV10": 4.77, "PBEsol": 6.0, "rev-vdW-DF2": 5.08, "HSE06+D3(BJ)": 4.42}, "in_r²SCAN+rVV10": {"each_atom's_nearest_in_the_slab_ang": ["Si 2.37, Si 2.37, Si 2.38, Si 2.38, Si 2.48, Si 2.54"], "heights_over_the_clean_slab's_highest_atom_but_H_ang": [-1.46], "largest_move_of_a_slab_atom_but_H_ang": 0.12, "bader_charge_e": -0.78, "atoms'_Hirshfeld_moments_muB": [0.3], "moment_of_the_cell_muB": 1.0, "highest_filled_and_lowest_empty_level_on_the_mesh_from_the_vacuum_eV": [-4.9, -4.64]}}, "free_atom's_unpaired_electrons": {"r²SCAN+rVV10": 3.0, "PBEsol": 3.0, "rev-vdW-DF2": 3.0, "HSE06+D3(BJ)": 3.0}, "bulk_metal_cohesive_energy_eV": {"r²SCAN+rVV10": 5.79, "PBEsol": 6.67, "rev-vdW-DF2": 6.11}, "clean_slab_in_r²SCAN+rVV10": {"band_edges_from_the_vacuum_on_a_2x2_mesh_through_Gamma_eV": [-5.19, -3.77]}, "notes_on_the_results": {"doubts": ["The lone adatom lies 1.5 Å below the slab's highest atom but H, and so in the surface or a hollow of it.", "An atom of the lowest cluster lies 1.5 Å below the slab's highest atom but H, and so in the surface or a hollow of it.", "The cluster that the energies use lies wholly beneath the slab's top layer, so they say nothing of how the metal binds to this surface or wets it.", "On the learned potentials, bonds of the slab parted under 100% of the clusters of four that were let down on it. Such structures are many, so a lower one may well have been missed, for the lone adatom too."]}, "run_times": ["relaxations with a learned potential, and not DFT, 3 runs (81 to 82 atoms): 7 to 15 s each on one shared H100.", "search for a cluster's structures on the learned potential PET-MAD-S v1.6.0, 2 runs (81 to 82 atoms): 217 to 1,850 s each on 8 vCPUs (AMD EPYC, Intel Xeon).", "search for a cluster's structures on the learned potential PET-OMat-S v1.0.0, 2 runs (81 to 82 atoms): 260 to 802 s each on 8 vCPUs (AMD EPYC).", "r²SCAN+rVV10 points of a first look at a cluster, in the DFT code, 12 runs (81 to 82 atoms): 64 to 286 s each on 8 vCPUs (AMD EPYC, Intel Xeon).", "r²SCAN+rVV10 points of a first look at a cluster (first steps chosen on PET-MAD-S v1.6.0, corrected to them), in the DFT code, 2 runs (81 to 82 atoms): 122 to 174 s each on 8 vCPUs (AMD EPYC).", "r²SCAN+rVV10 points of a first look at a cluster (first steps chosen on PET-OMat-S v1.0.0, corrected to them), in the DFT code, 2 runs (81 to 82 atoms): 212 to 266 s each on 8 vCPUs (Intel Xeon).", "r²SCAN+rVV10 points that relax a cluster, in the DFT code (82 atoms): 15 s on 8 vCPUs (AMD EPYC).", "r²SCAN+rVV10 points that relax a cluster, with the search for lower states, in the DFT code (82 atoms): 145 s on 16 vCPUs (AMD EPYC).", "PBEsol points that relax a cluster, with the search for lower states, in the DFT code (82 atoms): 55 s on 16 vCPUs (AMD EPYC).", "rev-vdW-DF2 points that relax a cluster, with the search for lower states, in the DFT code (82 atoms): 118 s on 16 vCPUs (AMD EPYC).", "HSE06+D3(BJ) single point of a cluster on its slab, with the search for lower states, in the DFT code, 2 runs (81 to 82 atoms): 23 to 33 s each on one H200.", "r²SCAN+rVV10 single points of a cluster lifted off its slab, with the search for lower states, in the DFT code (2 atoms): 666 s on 8 vCPUs (Intel Xeon).", "r²SCAN+rVV10 relaxation of a clean slab (80 atoms): 55 s on 16 vCPUs (AMD EPYC).", "test of whether clusters break a slab's bonds, on the learned potential PET-MAD-S v1.6.0 (84 atoms): 263 s on 4 vCPUs (AMD EPYC).", "test of whether clusters break a slab's bonds, on the learned potential PET-OMat-S v1.0.0 (84 atoms): 213 s on 4 vCPUs (AMD EPYC).", "drawing of a cluster's random starts, 5 runs (81 to 83 atoms): 1 to 3 s each on 4 vCPUs (AMD EPYC).", "r²SCAN+rVV10 points that relax a cluster (first steps chosen on PET-MAD-S v1.6.0, corrected to them), in the DFT code (81 atoms): 137 s on 8 vCPUs (AMD EPYC).", "r²SCAN+rVV10 points that relax a cluster (first steps chosen on PET-OMat-S v1.0.0, corrected to them), in the DFT code (81 atoms): 53 s on 8 vCPUs (AMD EPYC).", "r²SCAN+rVV10 points that relax a cluster, with the search for lower states (first steps chosen on PET-MAD-S v1.6.0, corrected to them), in the DFT code (81 atoms): 238 s on 16 vCPUs (AMD EPYC).", "PBEsol relaxation of a clean slab, 2 runs (80 atoms): 13 to 35 s each on 16 vCPUs (AMD EPYC).", "PBEsol points that relax a cluster, with the search for lower states (first steps chosen on PET-MAD-S v1.6.0, corrected to them), in the DFT code (81 atoms): 159 s on 16 vCPUs (Intel Xeon).", "rev-vdW-DF2 relaxation of a clean slab, 2 runs (80 atoms): 22 to 52 s each on 16 vCPUs (AMD EPYC).", "rev-vdW-DF2 points that relax a cluster, with the search for lower states (first steps chosen on PET-MAD-S v1.6.0, corrected to them), in the DFT code (81 atoms): 258 s on 16 vCPUs (Intel Xeon).", "r²SCAN+rVV10 single point of a clean slab, with the search for lower states, in the DFT code (80 atoms): 62 s on 16 vCPUs (AMD EPYC).", "r²SCAN+rVV10 states of a free atom in the DFT code (1 atoms): 51 s on 8 vCPUs (AMD EPYC).", "r²SCAN+rVV10 relaxation of a bulk metal in the DFT code (1 atoms): 11 s on 8 vCPUs (AMD EPYC).", "r²SCAN+rVV10 single point of a clean slab, for its band edges, in the DFT code (80 atoms): 10 s on one H200.", "PBEsol single point of a clean slab, with the search for lower states, in the DFT code (80 atoms): 42 s on 16 vCPUs (AMD EPYC).", "PBEsol states of a free atom in the DFT code (1 atoms): 18 s on 8 vCPUs (AMD EPYC).", "PBEsol relaxation of a bulk metal in the DFT code (1 atoms): 8 s on 8 vCPUs (AMD EPYC).", "rev-vdW-DF2 single point of a clean slab, with the search for lower states, in the DFT code (80 atoms): 49 s on 16 vCPUs (AMD EPYC).", "rev-vdW-DF2 states of a free atom in the DFT code (1 atoms): 38 s on 8 vCPUs (AMD EPYC).", "rev-vdW-DF2 relaxation of a bulk metal in the DFT code (1 atoms): 8 s on 8 vCPUs (AMD EPYC).", "HSE06+D3(BJ) single point of a clean slab, with the search for lower states, in the DFT code (80 atoms): 26 s on one H200.", "HSE06+D3(BJ) states of a free atom in the DFT code (1 atoms): 57 s on 8 vCPUs (AMD EPYC).", "HSE06+D3(BJ) single point of a clean slab, for its band edges, in the DFT code (80 atoms): 11 s on one H100."]}